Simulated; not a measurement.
{"series": "Pairs of Mg on a site of Ti with a defect on a site of O in anatase TiO2, at the charge 0", "what_changes": "the partner", "about": "These values are gathered from the members' own records, and the series may have further members that aren't given here. A pair of members is compared in the methods that have both. The methods disagree on it if two put it in opposite orders, each by more than any stated margin, and it's otherwise too close to tell if one is within that margin. Signs are counted likewise. A percentage is null where the mean size is within the margin. Agreement between methods doesn't show that they're right.", "quantities": [{"quantity": "the relaxation volume, in Å³", "methods_and_checks": ["Plane-wave PAW DFT, from supercells' stresses, with each method on its own lattice. Against measurements, and as a share of their mean size, HSE06 missed the volumes of 12 dopants in Si, Ge, GaAs and diamond by 20% on average, the pressure shifts of 16 levels in Si, Ge, GaAs and InP by 19%, and the traceless dipoles of 6 defects in Si and diamond by 26%, with every clear sign right. Most of those levels' shifts are largely the band's own. No other host was checked, and so no oxide or nitride."], "members": [{"member": "N on a site of O", "HSE06": 12.4, "DD-r²SCAN": 11.8, "r²SCAN": 11.9}, {"member": "a vacancy of O", "HSE06": 5.0, "DD-r²SCAN": 4.5, "r²SCAN": 4.4}], "agreement": {"margin": 0.7, "all methods": {"on_each_member's_sign": {"agree": 2, "disagree": 0}, "on_each_pair's_order": {"agree": 1, "disagree": 0}}, "DD-r²SCAN against HSE06": {"on_each_member's_sign": {"agree": 2, "disagree": 0}, "on_each_pair's_order": {"agree": 1, "disagree": 0}, "mean_difference": -0.55, "mean_absolute_difference_as_percent_of_the_mean_size": 6.3, "mean_absolute_difference_in_changes_between_members_as_percent_of_their_mean_size": 1.4}, "r²SCAN against HSE06": {"on_each_member's_sign": {"agree": 2, "disagree": 0}, "on_each_pair's_order": {"agree": 1, "disagree": 0}, "mean_difference": -0.55, "mean_absolute_difference_as_percent_of_the_mean_size": 6.3, "mean_absolute_difference_in_changes_between_members_as_percent_of_their_mean_size": 1.4}}}]}